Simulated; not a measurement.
{"series": "Adsorption of the compounds MCl4 on a free monolayer of MoSe₂", "what_changes": "the central atom M", "about": "These values are gathered from the members' own records, and the series may have further members that aren't given here. A pair of members is compared in the methods that have both. The methods disagree on it if two put it in opposite orders, each by more than any stated margin, and it's otherwise too close to tell if one is within that margin. Signs are counted likewise. A percentage is null where the mean size is within the margin. Agreement between methods doesn't show that they're right.", "quantities": [{"quantity": "adsorption energy, in eV", "methods_and_checks": ["Plane-wave PAW DFT, with one adsorbate in a periodic slab's cell. A learned potential proposed the poses, r²SCAN+rVV10 relaxed the best, and the other functionals took its lowest structure, which they relaxed again on metals and left as it was elsewhere, so another form may be lower in them. Each value is for the lowest structure found in which the adsorbate stays whole, counted from the clean slab and the free adsorbate, and is negative for binding. A member that reacted in every start, or in effect in its lowest structure, is missing. Reactions weren't searched for and no barrier was calculated, so a member with no remark on a lower product may be only metastable too. Members can also differ in their cell, as each one's coverage shows, and unlike surfaces in their slab's thickness and in how fully they're ended."], "members": [{"member": "SiCl4", "note": "0.7 per nm²; no bond to the surface; its class is unchecked against measurements", "r²SCAN+rVV10": -0.38, "rev-vdW-DF2": -0.35, "RPBE-D3": -0.44, "HSE06-D3": -0.64, "ωB97M-V": -0.47}, {"member": "TiCl4", "note": "0.7 per nm²; no bond to the surface; its class is unchecked against measurements", "r²SCAN+rVV10": -0.42, "rev-vdW-DF2": -0.39, "RPBE-D3": -0.5, "HSE06-D3": -0.74, "ωB97M-V": -0.51}, {"member": "ZrCl4", "note": "0.7 per nm²; no bond to the surface; its class is unchecked against measurements", "r²SCAN+rVV10": -0.46, "rev-vdW-DF2": -0.42, "RPBE-D3": -0.52, "HSE06-D3": -0.82, "ωB97M-V": -0.57}, {"member": "HfCl4", "note": "0.7 per nm²; no bond to the surface; its class is unchecked against measurements", "r²SCAN+rVV10": -0.45, "rev-vdW-DF2": -0.41, "RPBE-D3": -0.52, "HSE06-D3": -0.8, "ωB97M-V": -0.56}], "agreement": {"margin": 0.05, "all methods": {"on_each_member's_sign": {"agree": 4, "disagree": 0}, "on_each_pair's_order": {"agree": 2, "disagree": 0, "too_close_to_tell": 4}}, "rev-vdW-DF2 against r²SCAN+rVV10": {"on_each_member's_sign": {"agree": 4, "disagree": 0}, "on_each_pair's_order": {"agree": 2, "disagree": 0, "too_close_to_tell": 4}, "mean_difference": 0.035, "mean_absolute_difference_as_percent_of_the_mean_size": 8.2, "mean_absolute_difference_in_changes_between_members_as_percent_of_their_mean_size": null}, "RPBE-D3 against r²SCAN+rVV10": {"on_each_member's_sign": {"agree": 4, "disagree": 0}, "on_each_pair's_order": {"agree": 2, "disagree": 0, "too_close_to_tell": 4}, "mean_difference": -0.0675, "mean_absolute_difference_as_percent_of_the_mean_size": 15.8, "mean_absolute_difference_in_changes_between_members_as_percent_of_their_mean_size": null}, "HSE06-D3 against r²SCAN+rVV10": {"on_each_member's_sign": {"agree": 4, "disagree": 0}, "on_each_pair's_order": {"agree": 2, "disagree": 0, "too_close_to_tell": 4}, "mean_difference": -0.323, "mean_absolute_difference_as_percent_of_the_mean_size": 75.4, "mean_absolute_difference_in_changes_between_members_as_percent_of_their_mean_size": null}, "ωB97M-V against r²SCAN+rVV10": {"on_each_member's_sign": {"agree": 4, "disagree": 0}, "on_each_pair's_order": {"agree": 2, "disagree": 0, "too_close_to_tell": 4}, "mean_difference": -0.1, "mean_absolute_difference_as_percent_of_the_mean_size": 23.4, "mean_absolute_difference_in_changes_between_members_as_percent_of_their_mean_size": null}}}]}